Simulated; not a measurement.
{"material": "P-3m1 CaMg₂As₂(0001) on Fd-3m C(111)", "family": "junctions of semiconductors and insulators", "design": {"substrate": "C", "film": "CaMg2As2", "fit": 1}, "method": "One abrupt interface between two stoichiometric slabs in vacuum, at 0 K, with the film strained to the substrate. Indices are on the axes of each space group's standard setting. Each crystal was relaxed beforehand in r²SCAN+rVV10 in VASP. The learned potential PET-MAD ranked its faces and endings, and with D3 chose the arrangement, and but for magnetic metals and some other magnets set the film's thinning and inner displacements and each slab's far face, which DFT holds as they are. r²SCAN+rVV10 in our DFT code (PAW, 480 eV, dipole correction) relaxed up to 6 Å on each side of the interface, and the same atoms of each slab alone, for up to three pairs of endings. The values are those of the pair with the highest work of separation less the cost of its two cuts, which is the potential's less what the bare slabs gain in DFT. A bare slab of diamond, Si, Ge or SiC is then run again, as a single point, from parallel spins on its atoms that lack a fourth neighbour. If that lowers it by over 0.02 J/m², the joined cell is run from the same start. A cell that spin lowers by over 0.005 J/m², and leaves with a force of over 0.3 eV/Å, is relaxed again with it, and each cell's lowest state counts. That is done for the first pair of endings, and for any other that trails it by less than the first's bare slabs gain plus 0.15 J/m², and their ranking then counts each joined cell's gain too. Band edges are those of the unstrained bulk crystals in HSE06, plus any spin–orbit shift, lined up by the atoms' potentials in each slab's middle, and followed to the interface along any field there. The spin–orbit shifts of CaMg₂As₂ are from r²SCAN in VASP.", "check_against_measurements": {"summary": "The valence offsets were compared with published measurements on 103 pairs, whatever face was measured, and the conduction offsets on 40, many of them derived from measured gaps. They were 0.91 and 0.93 eV off (root mean square). Half of the valence offsets were within 0.38 eV, but 19 missed by over 1 eV, and the worst by 3.9 eV. Sorted afterwards, those with a face that is said to be made neutral by a partly filled plane, or with a warning of a field, did no better than predicting no change, and those with a gap of over 6 eV were about 1.2 eV off. The work and the dipole are unchecked. About a fifth of the library was added after this comparison: most of its magnets, ordered alloys and semimetals, every crystal of over 24 atoms, and those with Pr, Nd or a noble gas.", "properties": {"valence offset": {"bar": "missed, with a mean error in a change of 0.92 eV, against a bar of 0.35 and 1.76 for predicting no change", "least_change_taken_as_resolved": "0.95 eV"}, "conduction offset": {"bar": "missed, with a mean error in a change of 0.70 eV, against a bar of 0.35 and 1.42 for predicting no change", "least_change_taken_as_resolved": "0.95 eV"}}}, "known_limit": "Our DFT code often warns that a k-mesh, which is shifted off Γ, lacks the crystal's symmetry. For 107 bulk crystals with that warning, the HSE06 gaps were within 0.1 eV of VASP's. Its effect on the slabs is untested.", "warnings": ["Nothing tests how far the two crystals would react in time, or whether this interface could be grown. Other faces, endings or oxygen contents can give very different values."], "caution": "Some of these results are doubtful; see the notes after them.", "substrate": {"formula": "C", "space_group": "Fd-3m", "lattice_lengths_A": [3.559, 3.559, 3.559], "face": "(111)", "cells_in_the_ending": 1, "outer_planes_before_relaxing": "C, C at 0.5 Å, C at 2.1 Å, C at 2.6 Å", "hse06_gap_eV": 5.3, "r2scan_rvv10_gap_without_spin_orbit_coupling_eV": 4.34, "spin_orbit_coupling_included": false, "bare_ionisation_energy_eV": null, "bare_electron_affinity_eV": null}, "film": {"formula": "CaMg2As2", "space_group": "P-3m1", "lattice_lengths_A": [4.335, 4.335, 7.099], "face": "(0001)", "cells_in_the_ending": 1, "outer_planes_before_relaxing": "Mg, As at 0.8 Å, Ca at 2.6 Å", "on_the_relaxed_bare_face": "each element's outermost atom lies at a depth of 0.0 Å for Mg, 0.6 Å for As and 2.4 Å for Ca", "note": "The lattice lengths are the unstrained crystal's, and the bare levels the strained film's.", "hse06_gap_eV": 1.84, "r2scan_rvv10_gap_without_spin_orbit_coupling_eV": 1.64, "spin_orbit_coupling_included": true, "bare_ionisation_energy_eV": 3.99, "bare_electron_affinity_eV": 2.15}, "fit": "1 cell of CaMg₂As₂(0001) on 3 of C(111), with [2-1-10] along [1-21], in 16.5 Å² and 60 atoms; the film is strained by +0.5% and +0.5% in the plane and −0.2% along its normal", "values": {"valence_offset_eV": -0.4, "conduction_offset_eV": -3.87, "work_of_separation_J_per_m2": null, "shortest_distance_across_A": 2.06, "interface_dipole_eV": null, "alignment": "staggered (type II), with the lower conduction edge in CaMg₂As₂ and the higher valence edge in C"}, "standard_errors": {}, "definitions": {"valence_offset_eV": "The film's valence edge less the substrate's.", "conduction_offset_eV": "The film's conduction edge less the substrate's.", "work_of_separation_J_per_m2": "The energy to part the interface into two relaxed slabs, with the film still strained.", "shortest_distance_across_A": "The shortest distance between an atom of the substrate and one of the film.", "interface_dipole_eV": "How far joining raises the film's levels against the substrate's, from where a common vacuum level puts them."}, "search": ["C ends, before relaxing and in one cell of its face, in C, C at 0.5 Å, C at 2.1 Å, C at 2.6 Å", "CaMg₂As₂ ends, before relaxing and in one cell of its face, in Mg, As at 0.8 Å, Ca at 2.6 Å", "the far face of C, away from the interface, is capped with hydrogen, which the count of atoms includes"], "other_endings": [], "bonding": "shortest distance across 2.06 Å (Mg–C, the film's atom first); contacts within 1.17 times their covalent radii and 0.7 Å of both atoms' shortest: Mg–C 6.1 per nm² at 2.06 Å", "structure": {"cell_A": [[0.0, 4.359, 0.0], [-3.775, -2.179, 0.0], [0.0, 0.0, 48.0]], "symbols": "C C C C C C C C C C C C C C H C C C C C C C C C C C C C C H C C C C C C C C C C C C C C H Mg As Ca As Mg Mg As Ca As Mg Mg As Ca As Mg", "substrate_atoms": 45, "positions_from_the_learned_potential_A": [[-1.26, 0.73, 7.9], [-2.52, 1.45, 8.38], [-2.52, 1.45, 9.92], [-2.52, -0.0, 10.43], [-2.52, 0.0, 11.97], [-1.26, 0.73, 12.49], [-1.26, 0.73, 14.03], [-2.52, 1.45, 14.54], [-2.52, 1.45, 16.08], [-2.52, 0.0, 16.59], [-2.52, 0.0, 18.14], [-1.26, 0.72, 18.64], [-1.26, 0.74, 20.25], [-2.52, 1.45, 20.66], [-1.26, 0.73, 6.8], [-2.52, 2.91, 7.9], [-3.77, -0.73, 8.38], [-3.77, -0.73, 9.92], [-3.77, 2.18, 10.43], [0.0, 0.0, 11.97], [-2.52, -1.45, 12.49], [-2.52, -1.45, 14.03], [0.0, 1.45, 14.54], [0.0, 1.45, 16.08], [0.0, 0.0, 16.59], [-3.77, -2.18, 18.14], [-2.51, -1.45, 18.64], [-2.53, -1.46, 20.25], [-0.0, 1.45, 20.62], [-2.51, 2.91, 6.8], [-3.77, 0.73, 7.9], [-1.26, 3.63, 8.38], [-1.26, 3.63, 9.92], [-1.26, 2.18, 10.43], [-1.26, 2.18, 11.97], [-0.0, 2.91, 12.49], [-0.0, 2.91, 14.03], [-1.26, -0.73, 14.54], [-1.26, -0.73, 16.08], [-1.26, 2.18, 16.59], [-1.26, 2.18, 18.14], [-0.01, 2.91, 18.64], [-3.76, 0.72, 20.25], [-1.26, -0.73, 20.72], [-3.77, 0.73, 6.8], [-1.26, 3.63, 41.2], [-2.52, 1.45, 40.6], [-3.77, -0.73, 38.77], [-1.26, 3.63, 37.03], [-2.52, 1.45, 36.22], [-1.26, 3.63, 34.32], [-2.52, 1.45, 33.5], [-3.77, -0.73, 31.73], [-1.26, 3.63, 29.95], [-2.52, 1.45, 29.14], [-1.26, 3.63, 27.24], [-2.52, 1.45, 26.39], [-0.0, 1.45, 24.74], [-1.26, -0.73, 22.89], [-2.52, 1.45, 22.74]], "relaxed_positions_A": [[-1.26, 0.73, 7.9], [-2.52, 1.45, 8.38], [-2.52, 1.45, 9.92], [-2.52, -0.0, 10.43], [-2.52, 0.0, 11.97], [-1.26, 0.73, 12.49], [-1.26, 0.73, 14.03], [-2.52, 1.45, 14.54], [-2.52, 1.45, 16.08], [-2.52, 0.0, 16.59], [-2.52, 0.0, 18.14], [-1.26, 0.72, 18.64], [-1.26, 0.73, 20.24], [-2.52, 1.45, 20.69], [-1.26, 0.73, 6.8], [-2.52, 2.91, 7.9], [-3.77, -0.73, 8.38], [-3.77, -0.73, 9.92], [-3.77, 2.18, 10.43], [0.0, 0.0, 11.97], [-2.52, -1.45, 12.49], [-2.52, -1.45, 14.03], [0.0, 1.45, 14.54], [0.0, 1.45, 16.08], [0.0, 0.0, 16.59], [-3.77, -2.18, 18.14], [-2.51, -1.45, 18.64], [-2.52, -1.46, 20.24], [-0.0, 1.45, 20.59], [-2.51, 2.91, 6.8], [-3.77, 0.73, 7.9], [-1.26, 3.63, 8.38], [-1.26, 3.63, 9.92], [-1.26, 2.18, 10.43], [-1.26, 2.18, 11.97], [0.0, 2.91, 12.49], [0.0, 2.91, 14.03], [-1.26, -0.73, 14.54], [-1.26, -0.73, 16.08], [-1.26, 2.18, 16.59], [-1.26, 2.18, 18.14], [-0.01, 2.91, 18.64], [-3.77, 0.73, 20.24], [-1.26, -0.73, 20.68], [-3.77, 0.73, 6.8], [-1.26, 3.63, 41.43], [-2.52, 1.45, 40.83], [-3.77, -0.73, 39.0], [-1.26, 3.63, 37.26], [-2.52, 1.45, 36.45], [-1.26, 3.63, 34.55], [-2.52, 1.45, 33.73], [-3.77, -0.73, 31.96], [-1.26, 3.63, 30.18], [-2.52, 1.45, 29.36], [-1.26, 3.63, 27.47], [-2.52, 1.45, 26.65], [0.0, 1.45, 24.89], [-1.26, -0.73, 23.07], [-2.52, 1.45, 22.75]], "largest_force_eV_per_A": 0.03}, "spins_of_the_dangling_bonds": ["from a start with parallel spins, and in our DFT code's spheres, the 3 atoms with dangling bonds on C's joining face keep 0.37 µB when it's bare, and 0.01 to 0.30 µB in the joined cell", "spin on the dangling bonds of its joining face lowers C's bare slab by 1.25 J/m², once it's relaxed again", "starting the dangling bonds with spin lowers the joined cell by 0.33 J/m², once it's relaxed again"], "notes_on_the_results": {"warnings": ["Alone, the slab of C has states deep in its gap, as a face that isn't fully reconstructed does. Its bare levels, the dipole and the work may therefore be far from a real surface's, and so may the line-up where the crystals hardly bond.", "The dangling bonds' spins were started only in the collinear ways that the method names, on structures that were found without them. r²SCAN often favours magnetism too much, and the real face may have none."], "why_null": "Values of bare_ionisation_energy_eV, bare_electron_affinity_eV, work_of_separation_J_per_m2 and interface_dipole_eV that aren't known to be sound are left out."}, "run_times": ["structure search with the learned potential PET-MAD and D3 (60 atoms): 188 s on 16 vCPUs (AMD EPYC).", "r²SCAN+rVV10 potentials and edges of a bulk crystal in our DFT code, 2 runs (2 to 5 atoms): 7 to 8 s each on 16 vCPUs (AMD EPYC).", "HSE06 band edges of a bulk crystal in our DFT code, 2 runs (2 to 5 atoms): 4 to 8 s each on 16 vCPUs (AMD EPYC).", "r²SCAN+rVV10 relaxation of a slab in our DFT code, 4 runs (15 to 60 atoms): 19 to 101 s each on 16 vCPUs (AMD EPYC, Intel Xeon).", "r²SCAN+rVV10 single point of a slab in our DFT code, 3 runs (15 to 60 atoms): 13 to 63 s each on 16 vCPUs (AMD EPYC, Intel Xeon).", "r²SCAN+rVV10 single point of a slab, from further starts of its spins, in our DFT code, 4 runs (45 to 60 atoms): 30 to 171 s each on 16 vCPUs (Intel Xeon).", "r²SCAN+rVV10 relaxation of a slab, from further starts of its spins, in our DFT code, 3 runs (45 to 60 atoms): 73 to 258 s each on 16 vCPUs (Intel Xeon).", "HSE06 band edges of C, at listed points and over the zone, in our DFT code (2 atoms): 6 s on 16 vCPUs (AMD EPYC).", "HSE06 band edges of CaMg₂As₂, at listed points and over the zone, in our DFT code (5 atoms): 11 s on 16 vCPUs (AMD EPYC)."]}